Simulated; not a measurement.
{"formula": "NaAsF4", "space_group": "P2_1/c", "property": "effective masses", "method": {"name": "r²SCAN+rVV10 without spin–orbit coupling or phonons, as the bare bands' conductivity masses, averaged over each edge's carriers at 300 K", "program": "The DFT code and BoltzTraP2 26.3.1"}, "notes": ["The layers lie in the bc plane.", "A carrier's mass is the harmonic mean over directions.", "The distance to the next band is the least at one k-point, among the states within 0.1 eV of the edge.", "Coordinates of k are in the reciprocal axes of the conventional cell.", "The remaining notes are on the crystal's structure and ground state.", "The gap of a halide in r²SCAN+rVV10 is typically 25 to 35% too narrow, by our tests."], "caution": "Some of these results are doubtful; see the notes after them.", "structure": {"cell": {"a": 7.812, "b": 5.448, "c": 8.255, "beta": 94.13}, "sites": [["Na", "4e", 0.1422, 0.1901, 0.1634], ["As", "4e", 0.3179, 0.6958, 0.3453], ["F", "4e", 0.1194, 0.6365, 0.8386], ["F", "4e", 0.1696, 0.0751, 0.9067], ["F", "4e", 0.2709, 0.569, 0.1491], ["F", "4e", 0.3907, 0.5239, 0.7305]], "relaxed_in": "r²SCAN+rVV10", "starting_structure": "a guess, made by putting other elements into another crystal's structure, and relaxing or resizing it with learned potentials"}, "values": {"electron_mass_mₑ": 3.3, "electron_masses_by_direction_mₑ": {"along c": 1.7, "along b": 3.8, "normal to the bc plane": 18}, "electron_mass_within_layers_mₑ": 2.3, "electron_density_of_states_mass_mₑ": 5.2, "effective_density_of_conduction_states_at_300_K_per_cm3": 3e+20, "conduction_bottom_at": "near k = (0.5, 0.31, 0)", "distance_to_the_next_conduction_band_eV": 0.0, "hole_mass_mₑ": 4.6, "hole_masses_by_direction_mₑ": {"along b": 3.8, "at 4° from [10−1]": 4.3, "along [101]": 6.3}, "hole_mass_within_layers_mₑ": 4.4, "hole_density_of_states_mass_mₑ": 4.3, "effective_density_of_valence_states_at_300_K_per_cm3": 2.3e+20, "valence_top_at": "Γ", "distance_to_the_next_valence_band_eV": 0.0}, "ground_state": {"method": "r²SCAN+rVV10", "program": "dft", "energy_above_hull_meV_per_atom": 0, "magnetic_order": "none"}, "notes_on_the_results": {"notes": ["The remaining notes are on the crystal's structure and ground state.", "Learned potentials relaxed some other structures of this formula and put them higher, and DFT didn't calculate them, so one may still be lower."], "on_the_method": {"known_error": "We have no test on bands as narrow as its electrons' and holes', whose masses depend strongly on the functional, and whose real carriers often hop as small polarons."}}, "run_times": {"this_property": ["r²SCAN+rVV10 single point with band energies, 5 runs (24 atoms, 32 k-points): from 6 s (bands at 48 k-points) to 68 s (bands at 258 k-points) on 16 vCPUs, summing to 3.4 min.", "r²SCAN+rVV10 single point with band energies (24 atoms, 32 k-points, bands at 1 k-point): 14 s on 4 vCPUs (Intel Xeon).", "BoltzTraP2, band interpolation and Boltzmann transport (24 atoms, 8 bands, 561 irreducible k-points): 5 s on 4 vCPUs (Intel Xeon).", "Together these used 55 vCPU-minutes."]}}